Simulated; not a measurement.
{"formula": "YMn5Al7", "space_group": "Cm", "property": "magnetic ground state among collinear orders", "method": {"name": "r²SCAN", "program": "dft", "known_error": "On metals of V to Ni other than oxides and halides in our tests, it told rightly whether a magnet has a net moment or is an antiferromagnet in 82 of 96, made strong magnets' net moments 14% too large on average, and gave moments to 13 of 22 that have no magnetic order. Its competing phases and elements may have used any of our builds. Put on one zero, their energies agreed within 0.13 meV per atom in nine of ten, but about one magnetic run in fifty ended in another state."}, "notes": ["The moments are spins alone, and a site's is that within a sphere whose radius is about 0.4 of its atom's shortest bond.", "A label such as Mn1 counts that element's sites, in the structure's order.", "Plain r²SCAN's moments in the antiferromagnetic metals that we tested were about right where the measured ones are large, but 1 to 2 μB too high where those are about 2 μB or less. Plain r²SCAN also gives moments, small or large, to many metals that have no magnetic order.", "r²SCAN's large moments on Mn made several metals' volumes over 5% too large in our tests."], "caution": "Some of these results are doubtful; see the notes after them.", "structure": {"cell": {"a": 10.245, "b": 8.85, "c": 5.179, "beta": 120.2}, "sites": [["Y", "2a", 0, 0, 0], ["Mn", "2a", 0.2275, 0, 0.7201], ["Mn", "4b", 0.246, 0.2467, 0.5033], ["Mn", "4b", 0.2505, 0.2553, 0.0024], ["Al", "2a", 0.3363, 0, 0.3089], ["Al", "2a", 0.6498, 0, 0.6535], ["Al", "2a", 0.7701, 0, 0.2767], ["Al", "4b", 0.4963, 0.1542, 0.003], ["Al", "4b", 0.498, 0.2814, 0.5115]], "relaxed_in": "r²SCAN", "starting_structure": "a guess, made by putting other elements into a structure that a learned potential had relaxed, and scaling its cell"}, "values": {"magnetic_order": "antiferromagnetic", "kind_of_order_is_decided_in_this_method": true, "net_moment_μB_per_formula_unit": 0.0, "site_moments_μB": {"Y": [0.09, -0.09], "Mn1": [3.26, -3.26], "Mn2": [3.01, -3.01], "Mn3": [2.89, -2.89], "Al1": [0.07, -0.07], "Al3": [0.07, -0.07], "Al4": [0.07, -0.07]}, "list_of_orders": [{"order": "the ground state's order (spins opposed in half of the Mn–Mn pairs at 2.62 Å, none at 4.39 Å and half at 4.41 Å)", "energy_meV_per_magnetic_atom": -44}, {"order": "spins opposed in half of the Mn–Mn pairs at 2.62 Å, none at 4.39 Å and none at 4.41 Å", "energy_meV_per_magnetic_atom": -38}, {"order": "spins opposed in 3/4 of the Mn–Mn pairs at 2.62 Å, none at 4.39 Å and half at 4.41 Å", "energy_meV_per_magnetic_atom": -27}, {"order": "spins opposed in 1/4 of the Mn–Mn pairs at 2.62 Å, all at 4.39 Å and half at 4.41 Å", "energy_meV_per_magnetic_atom": -19.6}, {"order": "parallel spins", "energy_meV_per_magnetic_atom": 0}]}, "ground_state": {"method": "r²SCAN", "program": "dft", "energy_above_hull_meV_per_atom": 60}, "notes_on_the_results": {"notes": ["By their coarse meshes of k-points, the list's energies can be several meV off.", "The crystal's relaxation began in space group Imm2 with 13 atoms in the primitive cell, and didn't keep that symmetry.", "Spins are opposed in all of the Mn1–Mn2 pairs at 2.51 Å and in all of the Mn2–Mn3 pairs at 2.56 Å. The spins form (001) layers 1.0 to 2.2 Å apart, three up and three down.", "This is the lowest state found from 12 collinear starts. The list's distances and energies, per Mn, are from rougher runs with fewer k-points, on the structure relaxed from parallel spins. With the two compared states relaxed and with the full k-points, this state lies 72 meV per Mn below parallel spins. The list leaves out further states, from −16.4 up.", "By our own fit to the orders' energies, the couplings compete. So a non-collinear order, which this search leaves out, may be lower."]}}